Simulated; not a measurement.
{"formula": "Ba2AcNbO6", "space_group": "R-3", "property": "orbital make-up of the electronic states", "method": {"name": "r²SCAN, with Löwdin's projections of the states", "program": "our DFT code", "known_error": "In our tests on 61 crystals, our DFT code and VASP agreed within 0.05 eV on a centre and 1 point on a share nine times in ten, but another choice of orbitals often changes a share by 10 to 60% of itself, and typically moves a centre by 0.1 eV, or by 0.3 for an early metal's d and 0.7 for a metal's p."}, "notes": ["Our DFT code projects the states on free atoms' orbitals, made orthogonal by Löwdin's method, and our own script averages over energy, so counts and shares are approximate.", "A shell's centre is the mean energy of the middle 80% of its filled states, over all its element's atoms, and its marks are the means around their 10% and 90% points. Its count includes its share of the bonds, so a formally empty shell has one too.", "What a shell has below the lowest energy that is counted, as in the 2s bands of N, O and F, is left out, so its count can be short.", "Energies are from the valence-band top, and states are counted down to −12 eV, or −17 for Ba 5p. A shell may have gaps between its marks, so its centre is a mean and needn't be a level. Weight in a distant band can pull a mark far out, and the centre too.", "The shares of the highest filled and the lowest empty state are means over any states that are degenerate with them. Those within 0.3 eV can differ, since a flatter band nearby can outweigh that state.", "The rest of the states lies in shells that aren't named, such as most elements' outer s, or in no orbital, as between the atoms. Most metals' empty p shells aren't projected on, so their neighbours' counts and shares take in part of that weight.", "The empty d shell of Ba is projected on for the shares, and not for the counts.", "The d shells of Ba and Ac are wide enough to take in part of the neighbours' states, so their weight in the filled states can be too high.", "The f shell of Ac is empty in the free atom, so its count is mixed in from other states, and its weight in the filled states depends much on the projection.", "These states are calculated without spin–orbit coupling, which would split Ba 5p.", "The remaining notes are on the crystal's structure and ground state.", "In a wide-gap oxide of Ti, V, Nb, Ta, Mo or W, the gap in r²SCAN is typically 0 to 15% below the measured edge of absorption, by our tests.", "With spin–orbit coupling a gap in r²SCAN is usually too narrow, so it needn't be nearer the real one than the gap without."], "structure": {"cell": {"a": 6.256, "c": 14.855}, "sites": [["Ba", "6c", 0, 0, 0.2554], ["Ac", "3a", 0, 0, 0], ["Nb", "3b", 0, 0, 0.5], ["O", "18f", 0.0425, 0.4485, 0.2447]], "relaxed_in": "r²SCAN", "starting_structure": "a guess, made by putting other elements into another crystal's structure, and relaxing or resizing it with learned potentials"}, "values": {"filled_shells": {"Ba 5p": {"electrons_per_atom": 5.9, "centre_eV": -10.81, "lower_mark_eV": -11.1, "upper_mark_eV": -10.2}, "Ac 6d": {"electrons_per_atom": 1.3, "centre_eV": -2.15, "lower_mark_eV": -6.9, "upper_mark_eV": -0.7}, "Ac 5f": {"electrons_per_atom": 0.6, "centre_eV": -1.72, "lower_mark_eV": -8.0, "upper_mark_eV": -0.3}, "Nb 4d": {"electrons_per_atom": 2.6, "centre_eV": -2.99, "lower_mark_eV": -4.0, "upper_mark_eV": -2.4}, "O 2p": {"electrons_per_atom": 5.0, "centre_eV": -1.49, "lower_mark_eV": -3.2, "upper_mark_eV": -0.3}}, "shares_within_0.3_eV_of_the_valence_band_top_percent": {"O 2p": 91, "Ba 5d": 2, "Ac 5f": 1, "the rest": 5}, "shares_within_0.3_eV_of_the_conduction_band_bottom_percent": {"Nb 4d": 61, "Ac 6d": 17, "O 2p": 9, "Ba 5d": 9, "Ac 5f": 1, "the rest": 3}, "shares_of_the_highest_filled_state_percent": {"O 2p": 93, "Ba 5d": 1, "Ac 5f": 1, "the rest": 6}, "shares_of_the_lowest_empty_state_percent": {"Nb 4d": 64, "Ac 6d": 19, "Ba 5d": 10, "O 2p": 4, "the rest": 3}}, "ground_state": {"method": "r²SCAN", "program": "our DFT code", "energy_above_hull_meV_per_atom": 15, "magnetic_order": "none"}, "notes_on_the_results": {"notes": ["The highest energy at which Ba 5p holds most of the states is −10.56 eV, and the next band begins 6.80 eV above that."]}, "run_times": {"this_property": ["Our DFT code, r²SCAN single point with density of states, 2 runs (10 atoms, 5×5×5 k-mesh, 11×11×11 k-mesh for the density of states): 25 to 27 s each on 16 vCPUs (Intel Xeon).", "Of these, the runs added for the analysis of the shells (methods run: r²SCAN) used 7.2 vCPU-minutes.", "Of these, the runs added for the analysis of the band edges (methods run: r²SCAN) used 6.7 vCPU-minutes.", "A calculation may also rest on runs that weren't added for it."]}}